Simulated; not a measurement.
{"formula": "Y4Rh3Zn", "space_group": "Pmmm", "property": "plasma frequency and Fermi velocity", "method": {"name": "r²SCAN", "program": "The DFT code and BoltzTraP2 26.3.1", "known_error": "In our tests on 28 metals, its plasma frequencies missed the measured ones by 13% in the median and were mostly too high, most of all in the magnets Fe and FeSn, at 1.7 and 2.6 times the measured."}, "notes": ["BoltzTraP2 interpolated the bands from 560 irreducible k-points. The sums over the Fermi surface are at 300 K, without spin–orbit coupling. The plasma frequency is Drude's, unscreened. All electrons are taken to have one mean free path λ, which isn't calculated. Correlations that make electrons heavier are left out."], "structure": {"cell": {"a": 3.454, "b": 4.879, "c": 9.734}, "sites": [["Y", "1a", 0, 0, 0], ["Y", "1c", 0, 0, 0.5], ["Y", "2r", 0, 0.5, 0.2427], ["Rh", "1f", 0.5, 0.5, 0], ["Rh", "2s", 0.5, 0, 0.2486], ["Zn", "1h", 0.5, 0.5, 0.5]], "relaxed_in": "r²SCAN", "starting_structure": "a guess, made by putting other elements into another crystal's structure, and relaxing or resizing it with learned potentials"}, "values": {"plasma_frequency_eV": 4.34, "rms_fermi_velocity_1e5_m_per_s": 5.58, "resistivity_times_mean_free_path_1e-16_ohm_m2": 15.3, "lowest_plasma_frequency_eV": 4.0, "highest_plasma_frequency_eV": 4.92, "resistivity_times_mean_free_path_along_best_axis_1e-16_ohm_m2": 12.6, "resistivity_times_mean_free_path_along_worst_axis_1e-16_ohm_m2": 18.3}, "ground_state": {"method": "r²SCAN", "program": "dft", "energy_above_hull_meV_per_atom": 18, "magnetic_order": "none"}, "notes_on_the_results": {"notes": ["The plasma frequency is 4.92 eV along b, 4.03 along c and 4.00 along a, with a root mean square of 4.34. On their own k-mesh, these sums have 0.47 states per eV and atom at the Fermi level.", "The resistivity times λ is 12.6 × 10⁻¹⁶ Ω m² along b, 16.1 along a and 18.3 along c, with a harmonic mean of 15.3."]}, "run_times": {"this_property": ["r²SCAN single point with band energies (8 atoms, 270 k-points, bands at 90 k-points): 19 s on 4 vCPUs (AMD EPYC).", "r²SCAN single point with band energies, 4 runs (8 atoms, 270 k-points): from 10 s (bands at 225 k-points) to 15 s (bands at 560 k-points) on 16 vCPUs (AMD EPYC), summing to 47 s.", "BoltzTraP2, band interpolation and Boltzmann transport, 3 runs (8 atoms, 8 bands): from 5 s (225 irreducible k-points) to 7 s (560 irreducible k-points) on 4 vCPUs (AMD EPYC), summing to 18 s.", "Together these used 15 vCPU-minutes."]}}